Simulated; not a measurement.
{"series": "The slip by 1/6[1 1 -2] on (1 1 1), in the glide set in diamond-cubic Ge, by free carriers", "what_changes": "the free carriers", "about": "These values are gathered from the members' own records, and the series may have further members that aren't given here. A pair of members is compared in the methods that have both. The methods disagree on it if two put it in opposite orders, each by more than any stated margin, and it's otherwise too close to tell if one is within that margin. Signs are counted likewise. A percentage is null where the mean size is within the margin. Agreement between methods doesn't show that they're right.", "quantities": [{"quantity": "the highest energy on the straight path, in mJ/m²", "methods_and_checks": [{"for": ["10×10²⁰ free electrons per cm³", "2×10²⁰ free electrons per cm³", "2×10²⁰ free holes per cm³", "10×10²⁰ free holes per cm³"], "about": "r²SCAN relaxed a member in the DFT code, with plane waves and PAW, and any other functional is a single point on that structure, scaled to its own volume but for HSE06 and TASK. The carriers have a uniform background of opposite charge in place of dopants, in the neutral crystal's lattice. The smearing weakens their binding, and a deep level can draw only on the carriers of this short cell. The energy of slip hasn't been checked against measurements. The effect of strain or of carriers hasn't been checked against measurements."}, {"for": ["none"], "about": "r²SCAN relaxed a member in the DFT code, with plane waves and PAW, and any other functional is a single point on that structure, scaled to its own volume but for HSE06 and TASK. The energy of slip hasn't been checked against measurements."}], "members": [{"member": "10×10²⁰ free electrons per cm³", "note": "In HSE06 the DFT code warned of gap_may_close. That is a numerical caution on a cell with little or no gap, and not a finding.", "r2SCAN": 1687.0, "HSE06": 1745.0, "PBEsol": 1532.0, "LDA": 1591.0}, {"member": "2×10²⁰ free electrons per cm³", "note": "In HSE06 the DFT code warned of gap_may_close. That is a numerical caution on a cell with little or no gap, and not a finding.", "r2SCAN": 1685.0, "HSE06": 1752.0, "PBEsol": 1511.0, "LDA": 1572.0}, {"member": "none", "r2SCAN": 1664.0, "HSE06": 1736.0, "PBEsol": 1484.0, "LDA": 1545.0}, {"member": "2×10²⁰ free holes per cm³", "note": "In HSE06 the DFT code warned of gap_may_close. That is a numerical caution on a cell with little or no gap, and not a finding.", "r2SCAN": 1622.0, "HSE06": 1674.0, "PBEsol": 1459.0, "LDA": 1521.0}, {"member": "10×10²⁰ free holes per cm³", "note": "In HSE06 the DFT code warned of gap_may_close. That is a numerical caution on a cell with little or no gap, and not a finding.", "r2SCAN": 1418.0, "HSE06": 1404.0, "PBEsol": 1315.0, "LDA": 1373.0}], "agreement": {"margin": 5.0, "all methods": {"on_each_member's_sign": {"agree": 5, "disagree": 0}, "on_each_pair's_order": {"agree": 9, "disagree": 1}}, "HSE06 against r2SCAN": {"on_each_member's_sign": {"agree": 5, "disagree": 0}, "on_each_pair's_order": {"agree": 9, "disagree": 0, "too_close_to_tell": 1}, "mean_difference": 47.0, "mean_absolute_difference_as_percent_of_the_mean_size": 3.3, "mean_absolute_difference_in_changes_between_members_as_percent_of_their_mean_size": 31.1}, "PBEsol against r2SCAN": {"on_each_member's_sign": {"agree": 5, "disagree": 0}, "on_each_pair's_order": {"agree": 9, "disagree": 0, "too_close_to_tell": 1}, "mean_difference": -155.0, "mean_absolute_difference_as_percent_of_the_mean_size": 9.6, "mean_absolute_difference_in_changes_between_members_as_percent_of_their_mean_size": 28.8}, "LDA against r2SCAN": {"on_each_member's_sign": {"agree": 5, "disagree": 0}, "on_each_pair's_order": {"agree": 9, "disagree": 0, "too_close_to_tell": 1}, "mean_difference": -94.8, "mean_absolute_difference_as_percent_of_the_mean_size": 5.9, "mean_absolute_difference_in_changes_between_members_as_percent_of_their_mean_size": 27.5}}}]}